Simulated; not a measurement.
{"formula": "KAgS2O7", "space_group": "P-1", "property": "band gap", "method": {"name": "HSE06, without phonons or spin–orbit coupling, but for the values that name the coupling", "program": "dft", "known_error": "In our tests on crystals other than halides to which it gave 4 to 6 eV, HSE06 missed 14 measured band gaps by 0.4 eV on average, nearly always too narrow, and 28 edges of absorption by as much, either way."}, "notes": ["Coordinates of k are in the reciprocal axes of the conventional cell."], "structure": {"cell": {"a": 6.049, "b": 7.298, "c": 7.278, "alpha": 98.74, "beta": 90.51, "gamma": 97.18}, "sites": [["K", "2i", 0.2071, 0.2812, 0.4386], ["Ag", "2i", 0.191, 0.1358, 0.9212], ["S", "2i", 0.2808, 0.6625, 0.8924], ["S", "2i", 0.2999, 0.7792, 0.3007], ["O", "2i", 0.1067, 0.7799, 0.8687], ["O", "2i", 0.134, 0.9059, 0.2873], ["O", "2i", 0.2341, 0.4738, 0.7962], ["O", "2i", 0.2694, 0.6244, 0.1093], ["O", "2i", 0.2529, 0.6578, 0.4386], ["O", "2i", 0.4728, 0.1294, 0.6925], ["O", "2i", 0.5029, 0.7553, 0.8687]], "relaxed_in": "r²SCAN", "starting_structure": "a guess, made by putting other elements into another crystal's structure, and relaxing or resizing it with learned potentials"}, "values": {"band_gap_eV": 4.96, "gap_type": "direct", "valence_top_at": "Γ", "conduction_bottom_at": "Γ", "least_direct_gap_eV": 4.96, "band_gap_with_spin_orbit_eV": 4.91}, "ground_state": {"method": "r²SCAN", "program": "dft", "energy_above_hull_meV_per_atom": 0, "band_gap_eV": 3.51, "magnetic_order": "none"}, "notes_on_the_results": {"notes": ["The valence bands are as high at the zone-boundary point k = (0, 0.5, 0), to within 0.01 eV.", "The gap with spin–orbit coupling is HSE06's, less the 0.05 eV that the coupling takes from the gap in r²SCAN on this structure."]}, "run_times": {"this_property": ["HSE06 single point with band energies (22 atoms, 3×3×3 k-mesh, bands at 8 k-points): 35 s on 16 vCPUs (Intel Xeon).", "r²SCAN+SOC single point with band energies (22 atoms, 36 k-points, with a search for the band edges over many further k-points): 36 s on 16 vCPUs (Intel Xeon).", "Together these used 19 vCPU-minutes.", "Of these, the runs added for a study of the band edges with spin–orbit coupling (methods run: r²SCAN+SOC) used 9.6 vCPU-minutes.", "A calculation may also rest on runs that weren't added for it."]}}